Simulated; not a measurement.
{"material": "P-6m2 LiPd(10-10) on R-3 TiNb₃O₆(10-11)", "family": "metals on semiconductors and insulators", "design": {"substrate": "TiNb3O6", "film": "LiPd", "fit": 1}, "method": "Our DFT code. r²SCAN+rVV10 with PAW at 480 eV and a dipole correction, on two stoichiometric slabs that meet at one interface, in vacuum. A metal's slab is about 12 Å thick, and another's about 18 to 22 Å, or less in the densest crystals. The learned potential PET-MAD, with D3, thins the strained film, relaxes each slab's far face, and searches the placings of a few stored endings. It moves a magnetic metal, and some other magnets, only as a whole, and those thin as a usual metal does. For up to three pairs of endings, DFT then relaxes up to 6 Å on each side of the interface, with the rest of the film rigid, and the same atoms of each slab alone. The values are those of the pair with the highest work of separation less the cost of its two cuts, which is the potential's less what the bare slabs gain in DFT. Band edges are the unstrained bulk crystals' in HSE06, plus spin–orbit shifts from r²SCAN in VASP where an element is as heavy as Cu (in a magnet, only with Se, Br, Te or I). They are lined up by the atoms' potentials in each slab's middle, and followed to the interface along any field there. Where a metal's carriers enter r²SCAN's own bands, they are read just behind the relaxed atoms. The crystals were relaxed once beforehand in VASP's r²SCAN+rVV10, and PET-MAD ranked their faces.", "check_against_measurements": {"summary": "The barriers were compared with published measurements on 249 pairs, whatever face was measured and with a pair's two barriers related by its measured gap, and were 0.45 eV off for electrons and 0.53 for holes (root mean square), with the largest misses on wide gaps. Their differences between two substrates under one metal beat predicting none, though for electrons only narrowly without the gaps of over 5 eV, but those between two metals on one substrate didn't: they were 0.44 eV off against 0.38, though 70% of those measured at 0.2 eV or more had the right sign. The works were compared with those of 62 pairs, mostly from liquid drops on ceramics or glass and then raised by 28% (the median by which the solid metals' calculated surface energies exceed their liquids' measured surface tensions), and were 0.76 J/m² too high on average, most of all on nitrides, SiC and diamond, and their differences were worse than predicting none (1.04 against 0.54 J/m²). The dipole is unchecked. Where two metals' barriers were calculated to differ by 0.65 eV or more, the measured difference was typically a third of that, so a ranking of metals is the calculation's, and may not hold in real contacts. The 25 electron barriers that were calculated at 0.6 eV or less, with 1.5 eV or more for holes, were 0.5 eV too low on average. About a fifth of the library was added after this comparison: most of its magnets, ordered alloys and semimetals, every crystal of over 24 atoms, and those with Pr, Nd or a noble gas. Eleven electron barriers with those metals, seven of them Cr's, were then 0.77 eV off, or 0.43 without Cr on BN, which was 2.2 eV too low. Three more were stopped unfinished.", "properties": {"electron barrier": {"bar": "missed, with an error in a change of substrate of 0.63 eV, against a bar of 0.40 and 1.31 for predicting no change", "least_change_taken_as_resolved": "0.65 eV"}, "hole barrier": {"bar": "missed, with an error in a change of substrate of 0.80 eV, against a bar of 0.40 and 1.71 for predicting no change", "least_change_taken_as_resolved": "0.8 eV"}}, "failed": {"a barrier's change between two metals on one substrate": "an error of 0.44 eV, against a bar of 0.40 and 0.38 for predicting no change", "work of separation": "an error in a change of 1.04 J/m², against a bar of 0.45 and 0.54 for predicting no change"}}, "known_limit": "Against measurements of liquid metals on crystals with a gap, this method's works of separation did worse than predicting no change. They are those of ideal, clean faces, and can be many times the measured ones, above all on diamond, SiC and nitrides.", "no_result": "In the learned potential PET-MAD the two crystals' atoms mix at once, so the search found no abrupt interface.", "run_times": ["r²SCAN+rVV10 potentials and edges of a bulk crystal in our DFT code (20 atoms): 7 s on 16 vCPUs (AMD EPYC).", "HSE06 band edges of a bulk crystal in our DFT code (20 atoms): 40 s on 60 vCPUs (AMD EPYC)."]}